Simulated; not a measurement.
{"material": "I-4 ZnGa₂S₄(100) on F-43m ZnS(100)", "family": "junctions of semiconductors and insulators", "design": {"substrate": "ZnS", "film": "ZnGa2S4", "fit": 1}, "method": "One abrupt interface between two stoichiometric slabs in vacuum, at 0 K, with the film strained to the substrate. Each crystal was relaxed beforehand in r²SCAN+rVV10 in VASP. The learned potential PET-MAD ranked its faces and endings, and with D3 chose the arrangement, and but for a ferromagnet set the film's thinning and inner displacements and each slab's far face, which DFT holds as they are. r²SCAN+rVV10 in our DFT code (PAW, 480 eV, dipole correction) relaxed up to 6 Å on each side of the interface, and the same atoms of each slab alone, for up to three pairs of endings. The values are those of the pair with the highest work of separation less what its two cuts cost in the potential. Band edges are those of the unstrained bulk crystals in HSE06, plus any spin–orbit shift from r²SCAN in VASP, lined up by the atoms' potentials in each slab's middle, and followed to the interface along any field there.", "check_against_measurements": {"summary": "The valence offsets were compared with published measurements on 103 pairs, whatever face was measured, and the conduction offsets on 40, many of them derived from measured gaps. They were 0.91 and 0.93 eV off (root mean square). Half of the valence offsets were within 0.38 eV, but 19 missed by over 1 eV, and the worst by 3.9 eV. Sorted afterwards, those with a face that is said to be made neutral by a partly filled plane, or with a warning of a field, did no better than predicting no change, and those with a gap of over 6 eV were about 1.2 eV off. The work and the dipole are unchecked. About a fifth of the library was added after this comparison: most of its magnets, ordered alloys and semimetals, every crystal of over 24 atoms, and those with Pr, Nd or a noble gas.", "properties": {"valence offset": {"bar": "missed, with a mean error in a change of 0.92 eV, against a bar of 0.35 and 1.76 for predicting no change", "least_change_taken_as_resolved": "0.95 eV"}, "conduction offset": {"bar": "missed, with a mean error in a change of 0.70 eV, against a bar of 0.35 and 1.42 for predicting no change", "least_change_taken_as_resolved": "0.95 eV"}}}, "known_limit": "An outer plane is only partly filled on ZnGa₂S₄(100) (which keeps S₂ of a plane of S₄). Such a face's bare levels may be far from a real surface's, and so may the line-up where the crystals hardly bond. The comparison with measurements didn't count these among its partly filled polar planes. Where a line on other endings gives only their values, their warnings weren't printed. Such an ending may have a field, charge in its bands, next to no gap or rearranged atoms, as about half of those in a test of junctions did. Our DFT code often warns that a k-mesh, which is shifted off Γ, lacks the crystal's symmetry. For 107 bulk crystals with that warning, the HSE06 gaps were within 0.1 eV of VASP's. Its effect on the slabs is untested.", "warnings": ["ZnS's bare levels, and so the dipole, are those of its partly filled plane, and may be far from a real surface's.", "Nothing tests whether the two crystals would react, or whether this interface could be grown. Other faces, endings or oxygen contents can give very different values."], "caution": "Some of these results are doubtful; see the notes after them.", "substrate": {"formula": "ZnS", "space_group": "F-43m", "lattice_lengths_A": [5.37, 5.37, 5.37], "face": "(100)", "cells_in_the_ending": 2, "outer_planes_before_relaxing": "S, Zn₂ at 1.3 Å, S₂ at 2.7 Å", "hse06_gap_eV": 3.4, "spin_orbit_coupling_included": true, "bare_ionisation_energy_eV": 8.08, "bare_electron_affinity_eV": 4.68}, "film": {"formula": "ZnGa2S4", "space_group": "I-4", "lattice_lengths_A": [5.279, 5.279, 10.337], "face": "(100)", "cells_in_the_ending": 1, "outer_planes_before_relaxing": "S₂, ZnGa₂ at 1.4 Å, S₄ at 2.7 Å", "hse06_gap_eV": 3.57, "spin_orbit_coupling_included": true, "bare_ionisation_energy_eV": 7.72, "bare_electron_affinity_eV": 4.15}, "fit": "1 cell of ZnGa₂S₄(100) on 4 of ZnS(100), with [010] along [001], in 57.7 Å² and 105 atoms; the film is strained by +3.9% and +1.7% in the plane and −3.1% along its normal", "values": {"valence_offset_eV": -0.22, "conduction_offset_eV": -0.05, "work_of_separation_J_per_m2": 1.89, "shortest_distance_across_A": 2.23, "interface_dipole_eV": -0.58, "alignment": "between types I and II, as the two conduction edges are nearly level"}, "standard_errors": {}, "definitions": {"valence_offset_eV": "The film's valence edge less the substrate's.", "conduction_offset_eV": "The film's conduction edge less the substrate's.", "work_of_separation_J_per_m2": "The energy to part the interface into two relaxed slabs, with the film still strained.", "shortest_distance_across_A": "The shortest distance between an atom of the substrate and one of the film.", "interface_dipole_eV": "How far joining raises the film's levels against the substrate's, from where a common vacuum level puts them."}, "search": ["the learned potential PET-MAD, with D3's dispersion, relaxed 32 placings of 2 pairs of endings, and has a work of separation of 1.86 J/m² for this one", "ZnS(100) is made neutral by a partly filled outer plane, and ends, before relaxing and in 2 cells of its face, in S, Zn₂ at 1.3 Å, S₂ at 2.7 Å", "ZnGa₂S₄ ends, before relaxing and in one cell of its face, in S₂, ZnGa₂ at 1.4 Å, S₄ at 2.7 Å"], "other_endings": ["in the same DFT with ZnS ending in Zn, S₂ at 1.3 Å, Zn₂ at 2.7 Å, which ranks 1.26 J/m² behind: valence offset −2.54 eV, conduction offset −2.37 eV, dipole −1.12 eV and work of separation 0.34 J/m²"], "bonding": "shortest distance across 2.23 Å (Ga–S, the film's atom first); contacts within 1.17 times their covalent radii and 0.7 Å of both atoms' shortest: Ga–S 1.7 per nm² at 2.23 Å, Zn–S 1.7 per nm² at 2.25 Å, S–Zn 6.9 per nm² at 2.33–2.42 Å", "structure": {"cell_A": [[3.798, 3.798, 0.0], [-7.595, 7.595, 0.0], [0.0, 0.0, 50.4]], "symbols": "S Zn Zn S S Zn Zn S S Zn Zn S S Zn Zn S S Zn Zn S S Zn Zn S S Zn Zn S S Zn Zn S S Zn Zn S S Zn Zn S S Zn Zn S S Zn Zn S S Zn Zn S S Zn Zn S S S Zn Ga Ga S S S S Zn Ga Ga S S S S Zn Ga Ga S S S S Zn Ga Ga S S S S Zn Ga Ga S S S S Zn Ga Ga S S S S Zn Ga Ga S S", "substrate_atoms": 56, "positions_from_the_learned_potential_A": [[-0.0, 1.9, 6.67], [-0.0, 0.45, 8.28], [-0.0, 3.35, 8.28], [1.89, 3.8, 9.54], [-1.9, 3.8, 9.54], [-5.67, 9.5, 10.9], [1.87, 5.7, 10.9], [-0.0, 1.9, 12.22], [-0.0, 5.7, 12.25], [-3.8, 3.8, 13.58], [0.0, 3.8, 13.58], [1.9, 3.8, 14.92], [-1.9, 3.8, 14.92], [1.9, 1.9, 16.26], [-1.9, 1.9, 16.26], [0.0, 1.9, 17.61], [0.0, 5.7, 17.61], [-3.8, 3.8, 18.95], [0.0, 3.8, 18.95], [1.9, 3.79, 20.28], [-1.9, 3.8, 20.28], [-1.92, 5.7, 21.64], [1.9, 5.69, 21.61], [-0.0, 1.89, 22.95], [0.01, 5.69, 22.95], [-7.5, 7.59, 24.3], [-0.02, 3.79, 24.25], [-1.89, 7.67, 25.68], [-3.8, 5.7, 6.67], [-3.8, 4.25, 8.28], [-3.8, 7.15, 8.28], [-1.9, 7.6, 9.54], [-5.7, 7.6, 9.54], [-1.88, 5.7, 10.9], [-1.93, 9.5, 10.9], [-3.8, 5.7, 12.22], [-3.8, 9.49, 12.25], [-7.6, 7.6, 13.58], [-3.8, 7.6, 13.58], [-1.9, 7.6, 14.92], [-5.7, 7.6, 14.92], [-1.9, 5.7, 16.26], [-5.7, 5.7, 16.26], [-3.8, 5.7, 17.61], [-3.8, 9.49, 17.61], [0.0, 0.0, 18.95], [-3.8, 7.6, 18.95], [-1.9, 7.6, 20.29], [-5.69, 7.59, 20.29], [-5.67, 9.49, 21.63], [-5.69, 5.7, 21.64], [-3.8, 5.7, 22.98], [-3.79, 9.49, 22.97], [-0.11, 7.59, 24.32], [-3.75, 7.59, 24.38], [-5.69, 7.56, 25.67], [0.04, 5.73, 43.73], [-0.0, 1.86, 43.61], [-1.34, 5.6, 42.04], [1.34, 2.0, 41.93], [1.84, 5.72, 42.49], [-5.62, 7.58, 41.1], [-1.89, 7.65, 41.05], [1.92, 3.89, 40.94], [-1.9, 3.7, 40.93], [-3.73, 11.32, 39.69], [-3.8, 3.85, 39.72], [-3.76, 7.6, 39.73], [0.04, 5.69, 38.5], [0.01, 1.94, 38.46], [-3.86, 5.72, 38.41], [-3.74, 9.43, 38.35], [-1.87, 5.68, 37.16], [1.89, 1.91, 37.16], [-1.89, 1.9, 37.16], [-5.65, 7.57, 35.94], [-1.89, 7.65, 35.9], [1.84, 3.8, 35.86], [-1.86, 3.76, 35.82], [-7.57, 7.58, 34.61], [-3.8, 3.81, 34.6], [-3.79, 7.59, 34.6], [0.04, 5.67, 33.39], [0.0, 1.95, 33.35], [-3.86, 5.7, 33.3], [-3.76, 9.46, 33.26], [-1.87, 5.68, 32.05], [1.89, 1.91, 32.05], [-1.89, 1.9, 32.04], [-5.65, 7.57, 30.82], [-1.9, 7.65, 30.79], [1.84, 3.8, 30.74], [-1.86, 3.76, 30.71], [-3.78, 11.35, 29.5], [-3.8, 3.83, 29.49], [-3.79, 7.58, 29.48], [0.05, 5.67, 28.28], [0.0, 1.95, 28.25], [-3.85, 5.69, 28.18], [-3.78, 9.45, 28.14], [-1.88, 5.79, 26.92], [-5.72, 9.39, 26.94], [-1.88, 1.93, 26.98], [1.9, 3.8, 25.64], [-1.9, 3.77, 25.62]], "relaxed_positions_A": [[-0.0, 1.9, 6.67], [-0.0, 0.45, 8.28], [-0.0, 3.35, 8.28], [1.89, 3.8, 9.54], [-1.9, 3.8, 9.54], [-5.67, 9.5, 10.9], [1.87, 5.7, 10.9], [-0.0, 1.9, 12.22], [-0.0, 5.7, 12.25], [-3.8, 3.8, 13.58], [0.0, 3.8, 13.58], [1.9, 3.8, 14.92], [-1.9, 3.8, 14.92], [1.9, 1.9, 16.26], [-1.9, 1.9, 16.26], [0.0, 1.9, 17.61], [0.0, 5.7, 17.61], [-3.8, 3.8, 18.95], [0.0, 3.8, 18.95], [1.9, 3.79, 20.29], [-1.9, 3.8, 20.29], [-1.92, 5.7, 21.64], [1.89, 5.69, 21.61], [-0.0, 1.89, 22.95], [0.01, 5.69, 22.96], [-7.49, 7.59, 24.29], [-0.02, 3.79, 24.25], [-1.9, 7.68, 25.7], [-3.8, 5.7, 6.67], [-3.8, 4.25, 8.28], [-3.8, 7.15, 8.28], [-1.9, 7.6, 9.54], [-5.7, 7.6, 9.54], [-1.88, 5.7, 10.9], [-1.93, 9.5, 10.9], [-3.8, 5.7, 12.22], [-3.8, 9.49, 12.25], [-7.6, 7.6, 13.58], [-3.8, 7.6, 13.58], [-1.9, 7.6, 14.92], [-5.7, 7.6, 14.92], [-1.9, 5.7, 16.26], [-5.7, 5.7, 16.26], [-3.8, 5.7, 17.61], [-3.8, 9.49, 17.61], [0.0, 0.0, 18.95], [-3.8, 7.6, 18.95], [-1.9, 7.6, 20.29], [-5.7, 7.59, 20.29], [-5.67, 9.49, 21.63], [-5.69, 5.7, 21.64], [-3.8, 5.7, 22.99], [-3.79, 9.49, 22.98], [-0.12, 7.59, 24.32], [-3.75, 7.59, 24.38], [-5.69, 7.56, 25.68], [0.04, 5.74, 43.74], [-0.0, 1.86, 43.62], [-1.35, 5.6, 42.04], [1.34, 2.0, 41.93], [1.83, 5.72, 42.5], [-5.63, 7.58, 41.11], [-1.89, 7.65, 41.06], [1.92, 3.89, 40.95], [-1.9, 3.7, 40.94], [-3.73, 11.32, 39.7], [-3.81, 3.85, 39.73], [-3.76, 7.6, 39.74], [0.03, 5.69, 38.51], [0.01, 1.94, 38.47], [-3.86, 5.72, 38.42], [-3.75, 9.44, 38.36], [-1.88, 5.68, 37.17], [1.89, 1.92, 37.17], [-1.89, 1.9, 37.16], [-5.65, 7.57, 35.95], [-1.9, 7.65, 35.91], [1.84, 3.8, 35.86], [-1.86, 3.77, 35.83], [-7.57, 7.58, 34.61], [-3.81, 3.81, 34.61], [-3.79, 7.59, 34.61], [0.04, 5.67, 33.39], [0.0, 1.95, 33.35], [-3.86, 5.7, 33.31], [-3.76, 9.46, 33.27], [-1.88, 5.68, 32.06], [1.89, 1.92, 32.05], [-1.89, 1.9, 32.05], [-5.65, 7.57, 30.83], [-1.9, 7.65, 30.79], [1.84, 3.8, 30.75], [-1.87, 3.76, 30.72], [-3.78, 11.35, 29.51], [-3.81, 3.83, 29.5], [-3.79, 7.58, 29.48], [0.05, 5.67, 28.28], [0.0, 1.95, 28.26], [-3.85, 5.7, 28.19], [-3.78, 9.45, 28.15], [-1.88, 5.78, 26.92], [-5.72, 9.4, 26.94], [-1.89, 1.93, 26.99], [1.9, 3.8, 25.66], [-1.9, 3.77, 25.63]], "largest_force_eV_per_A": 0.019}, "notes_on_the_results": {"warnings": ["The interface has rearranged, moving an atom of S in ZnS by 3.9 Å. The work includes that, and another search could end elsewhere."]}, "run_times": ["structure search with the learned potential PET-MAD and D3 (105 atoms): 201 s on 16 vCPUs (AMD EPYC).", "r²SCAN+rVV10 potentials and edges of a bulk crystal in our DFT code, 2 runs (2 to 7 atoms): 4 to 5 s each on 16 vCPUs (AMD EPYC).", "HSE06 band edges of a bulk crystal in our DFT code, 2 runs (2 to 7 atoms): 9 to 12 s each on 16 vCPUs (AMD EPYC, Intel Xeon).", "r²SCAN+rVV10 relaxation of a slab in our DFT code, 5 runs (49 to 105 atoms): 33 to 429 s each on 16 vCPUs (AMD EPYC, Intel Xeon).", "r²SCAN+rVV10 single point of a slab in our DFT code, 5 runs (49 to 105 atoms): 15 to 138 s each on 16 vCPUs (AMD EPYC, Intel Xeon)."]}